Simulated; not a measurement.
{"material": "P2₁/m ZrS₃(001) on R-3m YOF(0001)", "family": "junctions of semiconductors and insulators", "design": {"substrate": "YOF", "film": "ZrS3", "fit": 1}, "method": "One abrupt interface between two stoichiometric slabs in vacuum, at 0 K, with the film strained to the substrate. Indices are on the axes of each space group's standard setting. Each crystal was relaxed beforehand in r²SCAN+rVV10 in VASP. The learned potential PET-MAD ranked its faces and endings, and with D3 chose the arrangement, and but for magnetic metals and some other magnets set the film's thinning and inner displacements and each slab's far face, which DFT holds as they are. r²SCAN+rVV10 in our DFT code (PAW, 480 eV, dipole correction) relaxed up to 6 Å on each side of the interface, and the same atoms of each slab alone, for up to three pairs of endings. The values are those of the pair with the highest work of separation less the cost of its two cuts, which is the potential's less what the bare slabs gain in DFT. Band edges are those of the unstrained bulk crystals in HSE06, plus any spin–orbit shift from r²SCAN in VASP, lined up by the atoms' potentials in each slab's middle, and followed to the interface along any field there.", "check_against_measurements": {"summary": "The valence offsets were compared with published measurements on 103 pairs, whatever face was measured, and the conduction offsets on 40, many of them derived from measured gaps. They were 0.91 and 0.93 eV off (root mean square). Half of the valence offsets were within 0.38 eV, but 19 missed by over 1 eV, and the worst by 3.9 eV. Sorted afterwards, those with a face that is said to be made neutral by a partly filled plane, or with a warning of a field, did no better than predicting no change, and those with a gap of over 6 eV were about 1.2 eV off. The work and the dipole are unchecked. About a fifth of the library was added after this comparison: most of its magnets, ordered alloys and semimetals, every crystal of over 24 atoms, and those with Pr, Nd or a noble gas.", "properties": {"valence offset": {"bar": "missed, with a mean error in a change of 0.92 eV, against a bar of 0.35 and 1.76 for predicting no change", "least_change_taken_as_resolved": "0.95 eV"}, "conduction offset": {"bar": "missed, with a mean error in a change of 0.70 eV, against a bar of 0.35 and 1.42 for predicting no change", "least_change_taken_as_resolved": "0.95 eV"}}}, "known_limit": "Our DFT code often warns that a k-mesh, which is shifted off Γ, lacks the crystal's symmetry. For 107 bulk crystals with that warning, the HSE06 gaps were within 0.1 eV of VASP's. Its effect on the slabs is untested.", "warnings": ["Nothing tests how far the two crystals would react in time, or whether this interface could be grown. Other faces, endings or oxygen contents can give very different values."], "substrate": {"formula": "YOF", "space_group": "R-3m", "lattice_lengths_A": [3.786, 3.786, 18.832], "face": "(0001)", "cells_in_the_ending": 1, "outer_planes_before_relaxing": "F, Y at 1.0 Å, O at 1.6 Å", "on_the_relaxed_bare_face": "each element's outermost atom lies at a depth of 0.0 Å for F, 1.1 Å for Y and 1.6 Å for O", "hse06_gap_eV": 6.66, "r2scan_rvv10_gap_without_spin_orbit_coupling_eV": 5.47, "spin_orbit_coupling_included": true, "bare_ionisation_energy_eV": 7.53, "bare_electron_affinity_eV": 0.87}, "film": {"formula": "ZrS3", "space_group": "P2_1/m", "lattice_lengths_A": [5.143, 3.637, 9.022], "face": "(001)", "cells_in_the_ending": 1, "outer_planes_before_relaxing": "S₂, Zr at 1.6 Å, S at 2.5 Å", "on_the_relaxed_bare_face": "each element's outermost atom lies at a depth of 0.0 Å for S and 1.5 Å for Zr", "note": "The lattice lengths are the unstrained crystal's, and the bare levels the strained film's.", "hse06_gap_eV": 1.97, "r2scan_rvv10_gap_without_spin_orbit_coupling_eV": 1.43, "spin_orbit_coupling_included": true, "bare_ionisation_energy_eV": 6.65, "bare_electron_affinity_eV": 4.69}, "fit": "4 cells of ZrS₃(001) on 6 of YOF(0001), with [010] along [1-210], in 74.5 Å² and 204 atoms; the film is strained by +4.1% and −4.4% in the plane and −0.5% along its normal", "values": {"valence_offset_eV": 0.88, "conduction_offset_eV": -3.81, "work_of_separation_J_per_m2": 0.26, "shortest_distance_across_A": 2.96, "interface_dipole_eV": 0.0, "alignment": "straddling (type I), with the lower conduction edge in ZrS₃ and the higher valence edge in ZrS₃"}, "standard_errors": {}, "definitions": {"valence_offset_eV": "The film's valence edge less the substrate's.", "conduction_offset_eV": "The film's conduction edge less the substrate's.", "work_of_separation_J_per_m2": "The energy to part the interface into two relaxed slabs, with the film still strained.", "shortest_distance_across_A": "The shortest distance between an atom of the substrate and one of the film.", "interface_dipole_eV": "How far joining raises the film's levels against the substrate's, from where a common vacuum level puts them."}, "search": ["the learned potential PET-MAD, with D3's dispersion, relaxed 32 placings, and has a work of separation of 0.30 J/m² for this one", "YOF ends, before relaxing and in one cell of its face, in F, Y at 1.0 Å, O at 1.6 Å", "ZrS₃ ends, before relaxing and in one cell of its face, in S₂, Zr at 1.6 Å, S at 2.5 Å"], "other_endings": [], "bonding": "shortest distance across 2.96 Å (S–F, the film's atom first); contacts within 1.17 times their covalent radii and 0.7 Å of both atoms' shortest: none", "structure": {"cell_A": [[3.786, 0.0, 0.0], [0.0, 19.673, 0.0], [0.0, 0.0, 57.6]], "symbols": "F Y O O Y F F Y O O Y F F Y O O Y F F Y O O Y F F Y O O Y F F Y O O Y F F Y O O Y F F Y O O Y F F Y O O Y F F Y O O Y F F Y O O Y F F Y O O Y F F Y O O Y F F Y O O Y F F Y O O Y F F Y O O Y F F Y O O Y F F Y O O Y F S S Zr S S Zr S S S S Zr S S Zr S S S S Zr S S Zr S S S S Zr S S Zr S S S S Zr S S Zr S S S S Zr S S Zr S S S S Zr S S Zr S S S S Zr S S Zr S S S S Zr S S Zr S S S S Zr S S Zr S S S S Zr S S Zr S S S S Zr S S Zr S S", "substrate_atoms": 108, "positions_from_the_learned_potential_A": [[1.9, 1.1, 6.83], [0.0, 2.19, 7.9], [0.0, 0.0, 8.47], [0.0, 2.19, 10.15], [1.89, 3.28, 10.72], [1.89, 1.09, 11.77], [1.89, 3.28, 13.13], [1.89, 1.09, 14.18], [0.0, 2.19, 14.73], [1.89, 1.09, 16.45], [0.0, 2.19, 17.01], [0.0, 0.0, 18.05], [3.79, 2.19, 19.44], [1.89, 3.28, 20.49], [1.89, 1.09, 21.05], [1.88, 3.27, 22.73], [1.89, 1.1, 23.31], [3.75, 2.19, 24.36], [0.0, 4.38, 6.83], [1.89, 5.46, 7.9], [1.89, 3.28, 8.47], [1.89, 5.47, 10.15], [3.79, 6.56, 10.72], [0.0, 4.37, 11.77], [3.79, 6.56, 13.13], [0.0, 4.37, 14.18], [1.89, 5.46, 14.73], [3.79, 4.37, 16.45], [1.89, 5.46, 17.01], [1.89, 3.28, 18.05], [1.89, 5.46, 19.44], [3.78, 6.56, 20.49], [3.78, 4.37, 21.05], [0.0, 6.56, 22.74], [3.78, 4.37, 23.31], [1.92, 5.46, 24.33], [1.9, 7.65, 6.83], [0.0, 8.74, 7.9], [0.0, 6.56, 8.47], [0.0, 8.74, 10.15], [1.89, 9.84, 10.72], [1.89, 7.65, 11.77], [1.89, 9.84, 13.13], [1.89, 7.65, 14.18], [0.0, 8.74, 14.73], [1.89, 7.65, 16.45], [0.0, 8.74, 17.01], [0.0, 6.56, 18.05], [3.79, 8.74, 19.44], [1.89, 9.83, 20.49], [1.89, 7.65, 21.05], [1.89, 9.83, 22.74], [1.89, 7.65, 23.32], [3.75, 8.74, 24.36], [0.0, 10.93, 6.83], [1.89, 12.02, 7.9], [1.89, 9.84, 8.47], [1.89, 12.02, 10.15], [3.79, 13.12, 10.72], [0.0, 10.93, 11.77], [3.79, 13.12, 13.13], [0.0, 10.93, 14.18], [1.89, 12.02, 14.73], [3.79, 10.93, 16.45], [1.89, 12.02, 17.01], [1.89, 9.84, 18.05], [1.89, 12.02, 19.44], [0.0, 13.12, 20.49], [3.78, 10.93, 21.05], [0.01, 13.12, 22.74], [0.0, 10.93, 23.31], [1.93, 12.02, 24.33], [1.9, 14.21, 6.83], [0.0, 15.3, 7.9], [0.0, 13.12, 8.47], [0.0, 15.3, 10.15], [1.89, 16.39, 10.72], [1.89, 14.21, 11.77], [1.89, 16.39, 13.13], [1.89, 14.21, 14.18], [0.0, 15.3, 14.73], [1.89, 14.21, 16.45], [0.0, 15.3, 17.01], [0.0, 13.12, 18.05], [0.0, 15.3, 19.44], [1.89, 16.39, 20.49], [1.9, 14.21, 21.05], [1.89, 16.39, 22.73], [1.89, 14.21, 23.32], [3.76, 15.31, 24.35], [0.0, 17.49, 6.83], [1.89, 18.58, 7.9], [1.89, 16.39, 8.47], [1.89, 18.58, 10.15], [3.79, 0.0, 10.72], [0.0, 17.49, 11.77], [3.79, 19.67, 13.13], [0.0, 17.49, 14.18], [1.89, 18.58, 14.73], [3.79, 17.49, 16.45], [1.89, 18.58, 17.01], [1.89, 16.39, 18.05], [1.89, 18.58, 19.44], [3.79, 19.67, 20.49], [3.78, 17.49, 21.05], [0.0, 0.0, 22.74], [3.78, 17.48, 23.31], [1.92, 18.57, 24.33], [3.06, 8.85, 50.75], [3.06, 11.71, 50.77], [1.17, 12.74, 49.24], [1.17, 10.28, 48.24], [3.06, 12.73, 47.4], [3.06, 10.28, 46.4], [1.16, 11.31, 44.89], [1.17, 9.25, 44.87], [3.06, 12.65, 41.85], [3.07, 10.6, 41.86], [1.17, 11.62, 40.34], [1.17, 9.16, 39.35], [3.06, 11.62, 38.49], [3.06, 9.16, 37.51], [1.16, 10.19, 35.99], [1.17, 13.06, 35.98], [3.06, 11.54, 32.96], [3.07, 9.48, 32.97], [1.17, 10.51, 31.44], [1.15, 12.97, 30.45], [3.06, 10.51, 29.61], [3.03, 12.97, 28.62], [1.22, 9.1, 27.13], [1.09, 11.92, 27.15], [3.06, 3.93, 50.75], [3.06, 6.79, 50.77], [1.17, 7.82, 49.24], [1.17, 5.36, 48.24], [3.06, 7.82, 47.4], [3.06, 5.36, 46.4], [1.16, 6.39, 44.89], [1.17, 4.33, 44.87], [3.06, 7.73, 41.85], [3.07, 5.68, 41.86], [1.17, 6.7, 40.34], [1.17, 4.24, 39.35], [3.06, 6.7, 38.49], [3.06, 4.24, 37.51], [1.16, 5.28, 35.99], [1.17, 8.14, 35.98], [3.06, 6.62, 32.96], [3.07, 4.56, 32.97], [1.17, 5.59, 31.44], [1.19, 8.04, 30.44], [3.07, 5.59, 29.6], [3.09, 8.05, 28.6], [1.15, 4.15, 27.07], [1.2, 7.05, 27.05], [3.06, 18.69, 50.75], [3.06, 1.88, 50.77], [1.17, 2.9, 49.24], [1.17, 0.44, 48.24], [3.06, 2.9, 47.4], [3.06, 0.44, 46.4], [1.16, 1.47, 44.89], [1.17, 19.09, 44.87], [3.06, 2.82, 41.85], [3.07, 0.76, 41.86], [1.17, 1.78, 40.34], [1.17, 19.0, 39.35], [3.06, 1.78, 38.49], [3.06, 19.0, 37.51], [1.16, 0.36, 35.99], [1.17, 3.22, 35.98], [3.06, 1.7, 32.96], [3.07, 19.32, 32.97], [1.17, 0.67, 31.44], [1.18, 3.13, 30.44], [3.06, 0.67, 29.61], [3.08, 3.13, 28.61], [1.1, 18.94, 27.17], [1.24, 2.09, 27.1], [3.06, 13.77, 50.75], [3.06, 16.63, 50.77], [1.17, 17.66, 49.24], [1.17, 15.2, 48.24], [3.06, 17.65, 47.4], [3.06, 15.19, 46.4], [1.16, 16.23, 44.89], [1.17, 14.17, 44.87], [3.06, 17.57, 41.85], [3.07, 15.51, 41.86], [1.17, 16.54, 40.34], [1.17, 14.08, 39.35], [3.06, 16.54, 38.49], [3.06, 14.08, 37.51], [1.16, 15.11, 35.99], [1.17, 17.97, 35.98], [3.06, 16.46, 32.96], [3.07, 14.4, 32.97], [1.17, 15.42, 31.44], [1.15, 17.88, 30.45], [3.05, 15.43, 29.6], [3.02, 17.88, 28.61], [1.18, 13.98, 27.06], [1.14, 16.89, 27.04]], "relaxed_positions_A": [[1.9, 1.1, 6.83], [0.0, 2.19, 7.9], [0.0, 0.0, 8.47], [0.0, 2.19, 10.15], [1.89, 3.28, 10.72], [1.89, 1.09, 11.77], [1.89, 3.28, 13.13], [1.89, 1.09, 14.18], [0.0, 2.19, 14.73], [1.89, 1.09, 16.45], [0.0, 2.19, 17.01], [0.0, 0.0, 18.05], [3.79, 2.18, 19.42], [1.89, 3.28, 20.46], [1.9, 1.09, 21.03], [1.89, 3.28, 22.71], [1.89, 1.1, 23.28], [3.75, 2.2, 24.34], [0.0, 4.38, 6.83], [1.89, 5.46, 7.9], [1.89, 3.28, 8.47], [1.89, 5.47, 10.15], [3.79, 6.56, 10.72], [0.0, 4.37, 11.77], [3.79, 6.56, 13.13], [0.0, 4.37, 14.18], [1.89, 5.46, 14.73], [3.79, 4.37, 16.45], [1.89, 5.46, 17.01], [1.89, 3.28, 18.05], [1.89, 5.46, 19.42], [3.79, 6.56, 20.46], [3.78, 4.37, 21.03], [0.0, 6.56, 22.71], [3.78, 4.37, 23.27], [1.92, 5.46, 24.31], [1.9, 7.65, 6.83], [0.0, 8.74, 7.9], [0.0, 6.56, 8.47], [0.0, 8.74, 10.15], [1.89, 9.84, 10.72], [1.89, 7.65, 11.77], [1.89, 9.84, 13.13], [1.89, 7.65, 14.18], [0.0, 8.74, 14.73], [1.89, 7.65, 16.45], [0.0, 8.74, 17.01], [0.0, 6.56, 18.05], [3.79, 8.74, 19.42], [1.89, 9.83, 20.46], [1.89, 7.65, 21.03], [1.89, 9.83, 22.72], [1.89, 7.65, 23.28], [3.76, 8.74, 24.34], [0.0, 10.93, 6.83], [1.89, 12.02, 7.9], [1.89, 9.84, 8.47], [1.89, 12.02, 10.15], [3.79, 13.12, 10.72], [0.0, 10.93, 11.77], [3.79, 13.12, 13.13], [0.0, 10.93, 14.18], [1.89, 12.02, 14.73], [3.79, 10.93, 16.45], [1.89, 12.02, 17.01], [1.89, 9.84, 18.05], [1.89, 12.02, 19.42], [0.0, 13.12, 20.47], [3.78, 10.93, 21.03], [0.01, 13.12, 22.72], [-0.0, 10.93, 23.27], [1.92, 12.02, 24.32], [1.9, 14.21, 6.83], [0.0, 15.3, 7.9], [0.0, 13.12, 8.47], [0.0, 15.3, 10.15], [1.89, 16.39, 10.72], [1.89, 14.21, 11.77], [1.89, 16.39, 13.13], [1.89, 14.21, 14.18], [0.0, 15.3, 14.73], [1.89, 14.21, 16.45], [0.0, 15.3, 17.01], [0.0, 13.12, 18.05], [0.0, 15.3, 19.42], [1.89, 16.39, 20.46], [1.9, 14.21, 21.03], [1.89, 16.39, 22.71], [1.9, 14.21, 23.28], [3.76, 15.31, 24.33], [0.0, 17.49, 6.83], [1.89, 18.58, 7.9], [1.89, 16.39, 8.47], [1.89, 18.58, 10.15], [3.79, 0.0, 10.72], [0.0, 17.49, 11.77], [3.79, 19.67, 13.13], [0.0, 17.49, 14.18], [1.89, 18.58, 14.73], [3.79, 17.49, 16.45], [1.89, 18.58, 17.01], [1.89, 16.39, 18.05], [1.89, 18.58, 19.42], [3.79, 19.67, 20.47], [3.78, 17.49, 21.03], [0.01, 0.0, 22.72], [3.79, 17.48, 23.27], [1.92, 18.57, 24.32], [3.05, 8.85, 50.77], [3.06, 11.71, 50.78], [1.16, 12.74, 49.26], [1.16, 10.28, 48.25], [3.06, 12.74, 47.42], [3.06, 10.28, 46.42], [1.16, 11.31, 44.91], [1.17, 9.26, 44.89], [3.05, 12.65, 41.87], [3.06, 10.6, 41.88], [1.16, 11.62, 40.36], [1.16, 9.16, 39.37], [3.06, 11.62, 38.51], [3.06, 9.16, 37.53], [1.16, 10.2, 36.01], [1.17, 13.06, 36.0], [3.05, 11.54, 32.98], [3.06, 9.48, 32.99], [1.16, 10.51, 31.46], [1.15, 12.97, 30.47], [3.06, 10.51, 29.62], [3.03, 12.97, 28.63], [1.23, 9.1, 27.12], [1.09, 11.92, 27.15], [3.05, 3.93, 50.77], [3.06, 6.8, 50.78], [1.16, 7.82, 49.26], [1.16, 5.36, 48.25], [3.06, 7.82, 47.42], [3.06, 5.36, 46.42], [1.16, 6.39, 44.91], [1.17, 4.34, 44.89], [3.05, 7.74, 41.87], [3.06, 5.68, 41.88], [1.16, 6.7, 40.36], [1.16, 4.25, 39.37], [3.06, 6.7, 38.51], [3.06, 4.24, 37.53], [1.16, 5.28, 36.01], [1.17, 8.14, 36.0], [3.05, 6.62, 32.98], [3.06, 4.56, 32.99], [1.16, 5.59, 31.46], [1.19, 8.05, 30.46], [3.07, 5.59, 29.61], [3.09, 8.05, 28.61], [1.14, 4.15, 27.08], [1.19, 7.04, 27.06], [3.05, 18.69, 50.77], [3.06, 1.88, 50.78], [1.16, 2.9, 49.26], [1.16, 0.44, 48.25], [3.06, 2.9, 47.42], [3.06, 0.44, 46.42], [1.16, 1.47, 44.91], [1.17, 19.09, 44.89], [3.05, 2.82, 41.87], [3.06, 0.76, 41.88], [1.16, 1.79, 40.36], [1.16, 19.0, 39.37], [3.06, 1.79, 38.51], [3.06, 19.0, 37.53], [1.16, 0.36, 36.01], [1.17, 3.22, 36.0], [3.05, 1.7, 32.98], [3.06, 19.32, 32.99], [1.16, 0.67, 31.46], [1.18, 3.13, 30.46], [3.05, 0.67, 29.62], [3.08, 3.13, 28.62], [1.09, 18.94, 27.16], [1.24, 2.09, 27.1], [3.05, 13.77, 50.77], [3.06, 16.63, 50.78], [1.16, 17.66, 49.26], [1.16, 15.2, 48.25], [3.06, 17.65, 47.42], [3.06, 15.2, 46.42], [1.16, 16.23, 44.91], [1.17, 14.17, 44.89], [3.05, 17.57, 41.87], [3.06, 15.52, 41.88], [1.16, 16.54, 40.36], [1.16, 14.08, 39.37], [3.06, 16.54, 38.51], [3.06, 14.08, 37.53], [1.16, 15.11, 36.01], [1.17, 17.98, 36.0], [3.05, 16.46, 32.98], [3.06, 14.4, 32.99], [1.16, 15.43, 31.46], [1.14, 17.88, 30.47], [3.05, 15.43, 29.61], [3.02, 17.88, 28.63], [1.19, 13.98, 27.05], [1.14, 16.88, 27.05]], "largest_force_eV_per_A": 0.069}, "run_times": ["structure search with the learned potential PET-MAD and D3 (204 atoms): 257 s on 16 vCPUs (AMD EPYC).", "r²SCAN+rVV10 potentials and edges of a bulk crystal in our DFT code, 2 runs (6 to 8 atoms): 8 to 11 s each on 16 vCPUs (AMD EPYC).", "HSE06 band edges of a bulk crystal in our DFT code, 2 runs (6 to 8 atoms): 9 s each on 16 vCPUs (AMD EPYC).", "r²SCAN+rVV10 relaxation of a slab in our DFT code, 3 runs (96 to 204 atoms): 92 to 767 s each on 16 vCPUs (AMD EPYC, Intel Xeon).", "r²SCAN+rVV10 single point of a slab in our DFT code, 3 runs (96 to 204 atoms): 88 to 347 s each on 16 vCPUs (Intel Xeon)."]}